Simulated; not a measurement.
{"material": "P6₃/mmc Hf(10-11) on Pnnm RuSb₂(010)", "family": "metals on semiconductors and insulators", "design": {"substrate": "RuSb2", "film": "Hf", "fit": 1}, "method": "One abrupt interface between two stoichiometric slabs in vacuum, at 0 K, with the film strained to the substrate. Indices are on the axes of each space group's standard setting. Each crystal was relaxed beforehand in r²SCAN+rVV10 in VASP. The learned potential PET-MAD ranked its faces and endings, and with D3 chose the arrangement, and but for magnetic metals and some other magnets set the film's thinning and inner displacements and each slab's far face, which DFT holds as they are. r²SCAN+rVV10 in our DFT code (PAW, 480 eV, dipole correction) relaxed up to 6 Å on each side of the interface, and the same atoms of each slab alone, for up to three pairs of endings. The values are those of the pair with the highest work of separation less the cost of its two cuts, which is the potential's less what the bare slabs gain in DFT. Band edges are those of the unstrained bulk crystals in HSE06, plus any spin–orbit shift from r²SCAN in VASP, lined up by the atoms' potentials in each slab's middle, and followed to the interface along any field there.", "check_against_measurements": {"summary": "The barriers were compared with published measurements on 249 pairs, whatever face was measured and with a pair's two barriers related by its measured gap, and were 0.45 eV off for electrons and 0.53 for holes (root mean square), with the largest misses on wide gaps. Their differences between two substrates under one metal beat predicting none, though for electrons only narrowly without the gaps of over 5 eV, but those between two metals on one substrate didn't: they were 0.44 eV off against 0.38, though 70% of those measured at 0.2 eV or more had the right sign. The works were compared with those of 62 pairs, mostly from liquid drops on ceramics or glass and then raised by 28% (the median by which the solid metals' calculated surface energies exceed their liquids' measured surface tensions), and were 0.76 J/m² too high on average, most of all on nitrides, SiC and diamond, and their differences were worse than predicting none (1.04 against 0.54 J/m²). The dipole is unchecked. Where two metals' barriers were calculated to differ by 0.65 eV or more, the measured difference was typically a third of that, so a ranking of metals is the calculation's, and may not hold in real contacts. The 25 electron barriers that were calculated at 0.6 eV or less, with 1.5 eV or more for holes, were 0.5 eV too low on average. About a fifth of the library was added after this comparison: most of its magnets, ordered alloys and semimetals, every crystal of over 24 atoms, and those with Pr, Nd or a noble gas. Eleven electron barriers with those metals, seven of them Cr's, were then 0.77 eV off, or 0.43 without Cr on BN, which was 2.2 eV too low. Three more were stopped unfinished.", "properties": {"electron barrier": {"bar": "missed, with an error in a change of substrate of 0.63 eV, against a bar of 0.40 and 1.31 for predicting no change", "least_change_taken_as_resolved": "0.65 eV"}, "hole barrier": {"bar": "missed, with an error in a change of substrate of 0.80 eV, against a bar of 0.40 and 1.71 for predicting no change", "least_change_taken_as_resolved": "0.8 eV"}}, "failed": {"a barrier's change between two metals on one substrate": "an error of 0.44 eV, against a bar of 0.40 and 0.38 for predicting no change", "work of separation": "an error in a change of 1.04 J/m², against a bar of 0.45 and 0.54 for predicting no change"}}, "known_limit": "Against measurements of liquid metals on crystals with a gap, this method's works of separation did worse than predicting no change. They are those of ideal, clean faces, and can be many times the measured ones, above all on diamond, SiC and nitrides.", "warnings": ["Nothing tests how far the two crystals would react in time, or whether this interface could be grown. Other faces, endings or oxygen contents can give very different values."], "caution": "Some of these results are doubtful; see the notes after them.", "substrate": {"formula": "RuSb2", "space_group": "Pnnm", "lattice_lengths_A": [5.96, 6.696, 3.201], "face": "(010)", "cells_in_the_ending": 1, "outer_planes_before_relaxing": "Sb, Ru at 0.9 Å, Sb at 1.9 Å", "on_the_relaxed_bare_face": "each element's outermost atom lies at a depth of 0.0 Å for Sb and 1.1 Å for Ru", "hse06_gap_eV": 0.52, "r2scan_rvv10_gap_without_spin_orbit_coupling_eV": 0.17, "spin_orbit_coupling_included": true, "bare_ionisation_energy_eV": 5.33, "bare_electron_affinity_eV": 4.81}, "film": {"formula": "Hf", "space_group": "P6_3/mmc", "lattice_lengths_A": [3.183, 3.183, 5.022], "face": "(10-11)", "cells_in_the_ending": 1, "outer_planes_before_relaxing": "Hf, Hf at 0.4 Å, Hf at 2.4 Å, Hf at 2.8 Å", "note": "The lattice lengths are the unstrained crystal's, and the bare levels the strained film's.", "bare_work_function_eV": 3.9}, "fit": "2 cells of Hf(10-11) on 2 of RuSb₂(010), with [1-210] along [001], in 38.2 Å² and 62 atoms; the film is strained by +4.0% and +0.6% in the plane and −1.7% along its normal", "values": {"electron_barrier_eV": -0.11, "hole_barrier_eV": 0.63, "work_of_separation_J_per_m2": 3.19, "shortest_distance_across_A": 2.76, "interface_dipole_eV": -0.79}, "standard_errors": {"electron_barrier_eV": 0.2, "hole_barrier_eV": 0.2, "interface_dipole_eV": 0.2}, "definitions": {"electron_barrier_eV": "The substrate's conduction edge less the Fermi level.", "hole_barrier_eV": "The Fermi level less the substrate's valence edge.", "work_of_separation_J_per_m2": "The energy to part the interface into two relaxed slabs, with the film still strained.", "shortest_distance_across_A": "The shortest distance between an atom of the substrate and one of the film.", "interface_dipole_eV": "How far joining raises the film's levels against the substrate's, from where a common vacuum level puts them.", "standard_errors": "Rough allowances for tied endings, a field in a slab, charge in r²SCAN's bands or a semimetal's gap on the k-mesh. They aren't statistical, and leave out the method's own error."}, "search": ["the learned potential PET-MAD, with D3's dispersion, relaxed 32 placings, and has a work of separation of 3.42 J/m² for this one", "RuSb₂ ends, before relaxing and in one cell of its face, in Sb, Ru at 0.9 Å, Sb at 1.9 Å", "Hf ends, before relaxing and in one cell of its face, in Hf, Hf at 0.4 Å, Hf at 2.4 Å, Hf at 2.8 Å"], "other_endings": [], "bonding": "shortest distance across 2.76 Å (Hf–Sb, the film's atom first); contacts within 1.17 times their covalent radii and 0.7 Å of both atoms' shortest: Hf–Sb 21.0 per nm² at 2.76–3.33 Å, Hf–Ru 15.7 per nm² at 2.80–3.34 Å", "structure": {"cell_A": [[3.201, 0.0, 0.0], [0.0, 11.92, 0.0], [0.0, 0.0, 48.0]], "symbols": "Sb Ru Sb Sb Ru Sb Sb Ru Sb Sb Ru Sb Sb Ru Sb Sb Ru Sb Sb Ru Sb Sb Ru Sb Sb Ru Sb Sb Ru Sb Sb Ru Sb Sb Ru Sb Sb Ru Sb Sb Ru Sb Hf Hf Hf Hf Hf Hf Hf Hf Hf Hf Hf Hf Hf Hf Hf Hf Hf Hf Hf Hf", "substrate_atoms": 42, "positions_from_the_learned_potential_A": [[1.6, 4.1, 7.3], [0.0, 11.83, 8.44], [1.6, 1.88, 9.22], [3.2, 4.86, 10.75], [1.6, 2.97, 11.66], [0.0, 1.08, 12.61], [1.6, 4.06, 14.07], [0.0, 0.0, 15.01], [1.6, 1.9, 15.96], [0.0, 4.87, 17.41], [1.6, 2.98, 18.36], [0.0, 1.08, 19.31], [1.6, 4.06, 20.76], [0.0, 0.0, 21.71], [1.6, 1.9, 22.66], [0.0, 4.87, 24.11], [1.61, 2.99, 25.07], [3.17, 1.07, 26.0], [1.74, 4.17, 27.39], [3.02, 11.86, 28.56], [1.32, 2.0, 29.16], [1.6, 10.06, 7.3], [0.0, 5.88, 8.44], [1.6, 7.84, 9.22], [3.2, 10.82, 10.75], [1.6, 8.93, 11.66], [0.0, 7.04, 12.61], [1.6, 10.02, 14.07], [0.0, 5.96, 15.01], [1.6, 7.85, 15.96], [0.0, 10.83, 17.41], [1.6, 8.94, 18.36], [0.0, 7.04, 19.31], [1.6, 10.02, 20.76], [0.0, 5.96, 21.71], [1.6, 7.85, 22.66], [0.0, 10.83, 24.11], [1.58, 8.94, 25.07], [0.03, 7.02, 26.0], [1.47, 10.13, 27.39], [0.19, 5.91, 28.56], [1.88, 7.96, 29.16], [2.4, 8.01, 40.7], [2.4, 11.31, 40.32], [0.81, 9.34, 38.5], [0.8, 0.67, 38.01], [2.4, 10.75, 36.04], [0.8, 8.0, 35.64], [0.91, 0.18, 33.68], [2.44, 9.43, 33.27], [0.5, 7.45, 31.49], [1.23, 10.72, 30.65], [0.8, 2.05, 40.7], [0.8, 5.35, 40.32], [2.41, 3.38, 38.5], [2.4, 6.63, 38.01], [0.8, 4.79, 36.04], [2.4, 2.04, 35.64], [2.3, 6.14, 33.68], [0.76, 3.48, 33.27], [2.7, 1.49, 31.5], [1.97, 4.76, 30.66]], "relaxed_positions_A": [[1.6, 4.1, 7.3], [0.0, 11.83, 8.44], [1.6, 1.88, 9.22], [3.2, 4.86, 10.75], [1.6, 2.97, 11.66], [0.0, 1.08, 12.61], [1.6, 4.06, 14.07], [0.0, 0.0, 15.01], [1.6, 1.9, 15.96], [0.0, 4.87, 17.41], [1.6, 2.98, 18.36], [0.0, 1.08, 19.31], [1.6, 4.06, 20.76], [0.0, 0.0, 21.71], [1.6, 1.9, 22.66], [0.0, 4.87, 24.11], [1.61, 2.98, 25.07], [3.18, 1.07, 26.01], [1.7, 4.17, 27.4], [3.06, 11.87, 28.54], [1.37, 1.99, 29.18], [1.6, 10.06, 7.3], [0.0, 5.88, 8.44], [1.6, 7.84, 9.22], [3.2, 10.82, 10.75], [1.6, 8.93, 11.66], [0.0, 7.04, 12.61], [1.6, 10.02, 14.07], [0.0, 5.96, 15.01], [1.6, 7.85, 15.96], [0.0, 10.83, 17.41], [1.6, 8.94, 18.36], [0.0, 7.04, 19.31], [1.6, 10.02, 20.76], [0.0, 5.96, 21.71], [1.6, 7.85, 22.66], [0.0, 10.83, 24.11], [1.59, 8.94, 25.07], [0.02, 7.03, 26.01], [1.5, 10.13, 27.4], [0.14, 5.91, 28.54], [1.83, 7.94, 29.18], [2.4, 8.03, 40.74], [2.4, 11.33, 40.36], [0.81, 9.36, 38.54], [0.8, 0.69, 38.06], [2.4, 10.77, 36.09], [0.8, 8.02, 35.68], [0.94, 0.17, 33.73], [2.49, 9.47, 33.31], [0.46, 7.4, 31.52], [1.24, 10.7, 30.68], [0.8, 2.07, 40.74], [0.8, 5.37, 40.36], [2.41, 3.4, 38.54], [2.4, 6.65, 38.06], [0.8, 4.81, 36.09], [2.4, 2.06, 35.68], [2.26, 6.13, 33.73], [0.71, 3.51, 33.31], [2.74, 1.43, 31.52], [1.96, 4.74, 30.68]], "largest_force_eV_per_A": 0.044}, "notes_on_the_results": {"warnings": ["Alone, the slab of RuSb₂ has states deep in its gap, as a face that isn't fully reconstructed does. Its bare levels, the dipole and the work may therefore be far from a real surface's, and so may the line-up where the crystals hardly bond.", "The Fermi level has reached r²SCAN's own conduction band, whose carriers hold it back, so the barriers are less sure. The edges are read just behind the relaxed atoms.", "A negative barrier's size isn't reliable, since the edges were corrected after the charge had settled, and the k-mesh misses the band's extremum. It means that there is little or no barrier, and that the other is about the gap."]}, "run_times": ["structure search with the learned potential PET-MAD and D3 (62 atoms): 90 s on 16 vCPUs (Intel Xeon).", "r²SCAN+rVV10 potentials and edges of a bulk crystal in our DFT code (6 atoms): 5 s on 16 vCPUs (AMD EPYC).", "HSE06 band edges of a bulk crystal in our DFT code (6 atoms): 38 s on 16 vCPUs (Intel Xeon).", "r²SCAN+rVV10 relaxation of a slab in our DFT code, 3 runs (20 to 62 atoms): 123 to 328 s each on 16 vCPUs (Intel Xeon).", "r²SCAN+rVV10 single point of a slab in our DFT code, 3 runs (20 to 62 atoms): 74 to 317 s each on 16 vCPUs (Intel Xeon)."]}